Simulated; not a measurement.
{"formula": "CrNbTe5", "space_group": "P2_1/m", "property": "magnetic ground state among collinear orders", "method": {"name": "r²SCAN+rVV10", "program": "dft", "known_error": "On metals of V to Ni other than oxides and halides in our tests, it told rightly whether a magnet has a net moment or is an antiferromagnet in 82 of 96, made strong magnets' net moments 14% too large on average, and gave moments to 13 of 22 that have no magnetic order. Its competing phases and elements may have used any of our builds. Put on one zero, their energies agreed within 0.13 meV per atom in nine of ten, but about one magnetic run in fifty ended in another state."}, "notes": ["The moments are spins alone, and a site's is that within a sphere whose radius is about 0.4 of its atom's shortest bond.", "A label such as Te1 counts that element's sites, in the structure's order.", "The values with spin–orbit coupling rest on a further run, with no atom moved and the spins started along c. All the others leave it out.", "Plain r²SCAN's moments in the antiferromagnetic metals that we tested were about right where the measured ones are large, but 1 to 2 μB too high where those are about 2 μB or less. Plain r²SCAN also gives moments, small or large, to many metals that have no magnetic order."], "caution": "Some of these results are doubtful; see the notes after them.", "structure": {"cell": {"a": 9.992, "b": 3.766, "c": 11.354, "beta": 115.48}, "sites": [["Cr", "2e", 0.0705, 0.25, 0.388], ["Nb", "2e", 0.7654, 0.25, 0.8723], ["Te", "2e", 0.022, 0.25, 0.1335], ["Te", "2e", 0.1385, 0.25, 0.646], ["Te", "2e", 0.3277, 0.25, 0.9851], ["Te", "2e", 0.4693, 0.25, 0.2544], ["Te", "2e", 0.7236, 0.25, 0.5951]], "relaxed_in": "r²SCAN+rVV10", "starting_structure": "a guess, made by putting other elements into another crystal's structure, and relaxing or resizing it with learned potentials"}, "values": {"magnetic_order": "antiferromagnetic", "kind_of_order_is_decided_in_this_method": true, "net_moment_μB_per_formula_unit": 0.0, "site_moments_μB": {"Cr": [3.09, -3.09], "Nb": [0.07, -0.07], "Te1": [0.03, -0.03], "Te2": [0.14, -0.14], "Te5": [0.1, -0.1]}, "with_spin_orbit": {"sizes_of_spin_moments_μB": {"Cr": 3.09}}, "without_it_on_the_same_k_points": {"sizes_of_spin_moments_μB": {"Cr": 3.09}}, "list_of_orders": [{"order": "the ground state's order (spins opposed in none of the Cr–Cr pairs at 3.77 Å, none at 3.89 Å, none at 8.03 Å and all at 8.52 Å)", "energy_meV_per_magnetic_atom": -3.6}, {"order": "spins opposed in none of the Cr–Cr pairs at 3.77 Å, none at 3.89 Å, all at 8.03 Å and all at 8.52 Å", "energy_meV_per_magnetic_atom": -3.4}, {"order": "parallel spins", "energy_meV_per_magnetic_atom": 0}, {"order": "spins opposed in none of the Cr–Cr pairs at 3.77 Å, none at 3.89 Å, all at 8.03 Å and none at 8.52 Å", "energy_meV_per_magnetic_atom": 2.1}, {"order": "spins opposed in all of the Cr–Cr pairs at 3.77 Å, half at 3.89 Å, half at 8.03 Å and half at 8.52 Å", "energy_meV_per_magnetic_atom": 26}]}, "ground_state": {"method": "r²SCAN+rVV10", "program": "dft", "energy_above_hull_meV_per_atom": 3}, "notes_on_the_results": {"notes": ["By their coarse meshes of k-points, the list's energies can be several meV off.", "Spins are parallel out to 8.06 Å, and opposed in all of the Cr–Cr pairs at 8.51 Å and in none at 9.66 Å. The spins form (001) layers 2.3 to 8.0 Å apart, two up and two down.", "This is the lowest state found from ten collinear starts. The list's distances and energies, per Cr, are from rougher runs with fewer k-points, on the structure relaxed from parallel spins. With the two compared states relaxed and with the full k-points, this state lies 4.0 meV per Cr below parallel spins. The list leaves out further states, from +7.9 up.", "The ground state's bands, in r²SCAN+rVV10, touch or overlap only slightly, and that functional can close a real gap."]}}